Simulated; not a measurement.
{"material": "Fm-3m MgSe(100) on I-42d ZnSnSb₂(100)", "family": "junctions of semiconductors and insulators", "design": {"substrate": "ZnSnSb2", "film": "MgSe", "fit": 1}, "method": "One abrupt interface between two stoichiometric slabs in vacuum, at 0 K, with the film strained to the substrate. Indices are on the axes of each space group's standard setting. Each crystal was relaxed beforehand in r²SCAN+rVV10 in VASP. The learned potential PET-MAD ranked its faces and endings, and with D3 chose the arrangement, and but for magnetic metals and some other magnets set the film's thinning and inner displacements and each slab's far face, which DFT holds as they are. r²SCAN+rVV10 in our DFT code (PAW, 480 eV, dipole correction) relaxed up to 6 Å on each side of the interface, and the same atoms of each slab alone, for up to three pairs of endings. The values are those of the pair with the highest work of separation less the cost of its two cuts, which is the potential's less what the bare slabs gain in DFT. Band edges are those of the unstrained bulk crystals in HSE06, plus any spin–orbit shift from r²SCAN in VASP, lined up by the atoms' potentials in each slab's middle, and followed to the interface along any field there.", "check_against_measurements": {"summary": "The valence offsets were compared with published measurements on 103 pairs, whatever face was measured, and the conduction offsets on 40, many of them derived from measured gaps. They were 0.91 and 0.93 eV off (root mean square). Half of the valence offsets were within 0.38 eV, but 19 missed by over 1 eV, and the worst by 3.9 eV. Sorted afterwards, those with a face that is said to be made neutral by a partly filled plane, or with a warning of a field, did no better than predicting no change, and those with a gap of over 6 eV were about 1.2 eV off. The work and the dipole are unchecked. About a fifth of the library was added after this comparison: most of its magnets, ordered alloys and semimetals, every crystal of over 24 atoms, and those with Pr, Nd or a noble gas.", "properties": {"valence offset": {"bar": "missed, with a mean error in a change of 0.92 eV, against a bar of 0.35 and 1.76 for predicting no change", "least_change_taken_as_resolved": "0.95 eV"}, "conduction offset": {"bar": "missed, with a mean error in a change of 0.70 eV, against a bar of 0.35 and 1.42 for predicting no change", "least_change_taken_as_resolved": "0.95 eV"}}}, "warnings": ["Nothing tests how far the two crystals would react in time, or whether this interface could be grown. Other faces, endings or oxygen contents can give very different values."], "caution": "Some of these results are doubtful; see the notes after them.", "substrate": {"formula": "ZnSnSb2", "space_group": "I-42d", "lattice_lengths_A": [6.287, 6.287, 12.616], "face": "(100)", "cells_in_the_ending": 1, "outer_planes_before_relaxing": "Sb₂, Zn₂Sn₂ at 1.7 Å (the cut goes through a plane of Sb₃, and leaves it partly filled, with Sb₂)", "on_the_relaxed_bare_face": "each element's outermost atom lies at a depth of 0.0 Å for Sb, 1.7 Å for Sn and 1.8 Å for Zn", "hse06_gap_eV": 0.36, "r2scan_rvv10_gap_without_spin_orbit_coupling_eV": 0.23, "spin_orbit_coupling_included": true, "bare_ionisation_energy_eV": 4.48, "bare_electron_affinity_eV": 4.11}, "film": {"formula": "MgSe", "space_group": "Fm-3m", "lattice_lengths_A": [5.451, 5.451, 5.451], "face": "(100)", "cells_in_the_ending": 1, "outer_planes_before_relaxing": "MgSe, MgSe at 2.7 Å", "on_the_relaxed_bare_face": "each element's outermost atom lies at a depth of 0.0 Å for Se and 0.2 Å for Mg", "note": "The lattice lengths are the unstrained crystal's, and the bare levels the strained film's.", "hse06_gap_eV": 2.54, "r2scan_rvv10_gap_without_spin_orbit_coupling_eV": 2.47, "spin_orbit_coupling_included": true, "bare_ionisation_energy_eV": 5.37, "bare_electron_affinity_eV": 2.84}, "fit": "10 cells of MgSe(100) on 2 of ZnSnSb₂(100), with [021] along [010], in 158.6 Å² and 252 atoms; the film is strained by +3.5% and +3.2% in the plane and −1.6% along its normal", "values": {"valence_offset_eV": -1.31, "conduction_offset_eV": 0.86, "work_of_separation_J_per_m2": 0.21, "shortest_distance_across_A": 2.66, "interface_dipole_eV": -0.41, "alignment": "straddling (type I), with the lower conduction edge in ZnSnSb₂ and the higher valence edge in ZnSnSb₂"}, "standard_errors": {}, "definitions": {"valence_offset_eV": "The film's valence edge less the substrate's.", "conduction_offset_eV": "The film's conduction edge less the substrate's.", "work_of_separation_J_per_m2": "The energy to part the interface into two relaxed slabs, with the film still strained.", "shortest_distance_across_A": "The shortest distance between an atom of the substrate and one of the film.", "interface_dipole_eV": "How far joining raises the film's levels against the substrate's, from where a common vacuum level puts them."}, "search": ["the learned potential PET-MAD, with D3's dispersion, relaxed 32 placings, and has a work of separation of 0.26 J/m² for this one", "ZnSnSb₂ ends, before relaxing and in one cell of its face, in Sb₂, Zn₂Sn₂ at 1.7 Å (the cut goes through a plane of Sb₃, and leaves it partly filled, with Sb₂)", "MgSe ends, before relaxing and in one cell of its face, in MgSe, MgSe at 2.7 Å"], "other_endings": [], "bonding": "shortest distance across 2.66 Å (Se–Sb, the film's atom first); contacts within 1.17 times their covalent radii and 0.7 Å of both atoms' shortest: Se–Sb 1.3 per nm² at 2.66–2.97 Å, Mg–Sb 3.2 per nm² at 2.86–3.08 Å", "structure": {"cell_A": [[12.574, 0.0, 0.0], [0.0, 12.616, 0.0], [0.0, 0.0, 53.76]], "symbols": "Sb Sb Zn Zn Sn Sn Sb Sb Sb Sb Zn Zn Sn Sn Sb Sb Sb Sb Zn Zn Sn Sn Sb Sb Sb Sb Zn Zn Sn Sn Sb Sb Sb Sb Zn Zn Sn Sn Sb Sb Sb Sb Zn Zn Sn Sn Sb Sb Sb Sb Zn Zn Sn Sn Sb Sb Sb Sb Zn Zn Sn Sn Sb Sb Sb Sb Zn Zn Sn Sn Sb Sb Sb Sb Zn Zn Sn Sn Sb Sb Sb Sb Zn Zn Sn Sn Sb Sb Sb Sb Zn Zn Sn Sn Sb Sb Sb Sb Zn Zn Sn Sn Sb Sb Sb Sb Zn Zn Sn Sn Sb Sb Mg Se Mg Se Mg Se Mg Se Mg Se Mg Se Mg Se Mg Se Mg Se Mg Se Mg Se Mg Se Mg Se Mg Se Mg Se Mg Se Mg Se Mg Se Mg Se Mg Se Mg Se Mg Se Mg Se Mg Se Mg Se Mg Se Mg Se Mg Se Mg Se Mg Se Mg Se Mg Se Mg Se Mg Se Mg Se Mg Se Mg Se Mg Se Mg Se Mg Se Mg Se Mg Se Mg Se Mg Se Mg Se Mg Se Mg Se Mg Se Mg Se Mg Se Mg Se Mg Se Mg Se Mg Se Mg Se Mg Se Mg Se Mg Se Mg Se Mg Se Mg Se Mg Se Mg Se Mg Se Mg Se Mg Se Mg Se Mg Se Mg Se Mg Se", "substrate_atoms": 112, "positions_from_the_learned_potential_A": [[5.5, 4.49, 6.62], [1.2, 2.34, 6.58], [2.34, 8.56, 8.71], [0.42, 0.64, 8.41], [3.28, 3.42, 8.26], [0.52, 6.52, 8.33], [1.5, 11.02, 9.5], [4.62, 7.72, 9.75], [4.75, 1.57, 9.83], [1.66, 4.73, 10.17], [12.54, 3.11, 11.37], [3.2, 6.33, 11.45], [12.51, 9.46, 11.32], [3.09, 12.53, 11.37], [4.72, 4.73, 12.78], [1.4, 1.58, 12.95], [1.74, 7.88, 12.95], [4.72, 11.04, 13.12], [3.14, 9.46, 14.52], [0.0, 0.0, 14.52], [3.14, 3.15, 14.52], [0.0, 6.31, 14.52], [1.57, 11.04, 15.93], [4.55, 7.88, 16.1], [4.88, 1.58, 16.1], [1.57, 4.73, 16.26], [0.0, 3.15, 17.67], [3.14, 6.31, 17.67], [0.0, 9.46, 17.67], [3.14, 0.0, 17.67], [4.72, 4.73, 19.07], [1.4, 1.58, 19.24], [1.74, 7.88, 19.24], [4.72, 11.04, 19.41], [3.14, 9.46, 20.81], [0.0, 0.0, 20.81], [3.14, 3.15, 20.81], [0.0, 6.31, 20.81], [1.57, 11.04, 22.22], [4.55, 7.88, 22.38], [4.88, 1.58, 22.38], [1.57, 4.73, 22.55], [12.57, 3.15, 23.99], [3.08, 6.33, 23.86], [0.06, 9.45, 23.92], [3.15, 12.58, 24.01], [4.6, 4.71, 25.14], [1.46, 1.64, 25.61], [1.66, 7.78, 25.52], [4.77, 10.98, 25.79], [3.87, 8.62, 26.62], [12.19, 0.39, 26.9], [3.01, 3.5, 27.14], [12.05, 6.84, 27.11], [5.19, 2.17, 28.38], [1.57, 5.68, 28.71], [11.79, 4.49, 6.62], [7.48, 2.34, 6.58], [8.62, 8.56, 8.71], [6.7, 0.64, 8.41], [9.57, 3.42, 8.26], [6.81, 6.52, 8.33], [7.79, 11.02, 9.5], [10.91, 7.72, 9.75], [11.04, 1.57, 9.83], [7.94, 4.73, 10.17], [6.25, 3.11, 11.37], [9.48, 6.33, 11.45], [6.22, 9.46, 11.32], [9.37, 12.53, 11.37], [11.0, 4.73, 12.78], [7.69, 1.58, 12.95], [8.03, 7.88, 12.95], [11.0, 11.04, 13.12], [9.43, 9.46, 14.52], [6.29, 0.0, 14.52], [9.43, 3.15, 14.52], [6.29, 6.31, 14.52], [7.86, 11.04, 15.93], [10.83, 7.88, 16.1], [11.17, 1.58, 16.1], [7.86, 4.73, 16.26], [6.29, 3.15, 17.67], [9.43, 6.31, 17.67], [6.29, 9.46, 17.67], [9.43, 0.0, 17.67], [11.0, 4.73, 19.07], [7.69, 1.58, 19.24], [8.03, 7.88, 19.24], [11.0, 11.04, 19.41], [9.43, 9.46, 20.81], [6.29, 0.0, 20.81], [9.43, 3.15, 20.81], [6.29, 6.31, 20.81], [7.86, 11.04, 22.22], [10.83, 7.88, 22.38], [11.17, 1.58, 22.38], [7.86, 4.73, 22.55], [6.31, 3.13, 23.93], [9.47, 6.24, 23.96], [6.36, 9.44, 23.98], [9.52, 12.52, 23.93], [11.03, 4.75, 25.47], [7.93, 1.64, 25.43], [7.94, 7.69, 25.57], [11.09, 10.94, 25.73], [10.08, 8.7, 26.67], [6.04, 0.47, 26.65], [9.31, 3.36, 27.24], [5.66, 6.62, 26.91], [10.43, 1.09, 28.67], [6.9, 4.52, 28.47], [0.36, 11.57, 46.98], [10.42, 10.32, 47.18], [10.43, 10.31, 44.48], [0.36, 11.58, 44.39], [0.36, 11.57, 41.75], [10.42, 10.31, 41.75], [10.42, 10.31, 39.07], [0.36, 11.57, 39.07], [0.36, 11.57, 36.38], [10.42, 10.31, 36.38], [10.42, 10.35, 33.68], [0.33, 11.58, 33.72], [11.57, 7.97, 31.14], [10.4, 10.33, 30.89], [1.62, 2.74, 46.98], [11.68, 1.48, 47.18], [11.68, 1.48, 44.48], [1.62, 2.75, 44.39], [1.62, 2.74, 41.75], [11.68, 1.48, 41.75], [11.68, 1.48, 39.07], [1.62, 2.74, 39.07], [1.62, 2.74, 36.38], [11.68, 1.48, 36.38], [11.63, 1.47, 33.74], [1.56, 2.71, 33.72], [0.43, 11.48, 31.14], [11.97, 1.37, 30.84], [2.88, 6.52, 46.98], [0.36, 5.27, 47.18], [0.37, 5.26, 44.48], [2.87, 6.53, 44.39], [2.87, 6.53, 41.75], [0.36, 5.27, 41.75], [0.36, 5.27, 39.07], [2.87, 6.53, 39.07], [2.87, 6.53, 36.38], [0.36, 5.27, 36.38], [0.4, 5.26, 33.74], [2.82, 6.55, 33.69], [1.78, 2.69, 31.16], [0.13, 4.98, 30.84], [9.17, 0.22, 46.98], [6.65, 11.58, 47.18], [6.66, 11.57, 44.48], [9.16, 0.22, 44.39], [9.16, 0.22, 41.75], [6.65, 11.57, 41.75], [6.65, 11.57, 39.07], [9.16, 0.22, 39.07], [9.16, 0.22, 36.38], [6.65, 11.57, 36.38], [6.62, 11.58, 33.68], [9.19, 0.2, 33.69], [7.92, 9.12, 31.16], [6.6, 11.51, 30.92], [10.42, 4.0, 46.98], [7.91, 2.75, 47.18], [7.91, 2.74, 44.48], [10.42, 4.01, 44.39], [10.42, 4.0, 41.75], [7.9, 2.74, 41.75], [7.9, 2.74, 39.07], [10.42, 4.0, 39.07], [10.42, 4.0, 36.38], [7.9, 2.74, 36.38], [7.89, 2.72, 33.72], [10.5, 4.01, 33.69], [8.94, 0.1, 31.07], [8.0, 2.64, 31.1], [11.68, 7.79, 46.98], [9.16, 6.53, 47.18], [9.17, 6.52, 44.48], [11.68, 7.79, 44.39], [11.68, 7.79, 41.75], [9.16, 6.53, 41.75], [9.16, 6.53, 39.07], [11.68, 7.79, 39.07], [11.68, 7.79, 36.38], [9.16, 6.53, 36.38], [9.16, 6.58, 33.68], [11.69, 7.75, 33.71], [10.11, 4.18, 31.16], [9.19, 6.65, 30.92], [5.39, 1.48, 46.98], [2.88, 0.22, 47.18], [2.88, 0.22, 44.48], [5.39, 1.48, 44.39], [5.39, 1.48, 41.75], [2.87, 0.22, 41.75], [2.87, 0.22, 39.07], [5.39, 1.48, 39.07], [5.39, 1.48, 36.38], [2.87, 0.22, 36.38], [2.88, 0.2, 33.68], [5.37, 1.48, 33.7], [4.13, 10.35, 31.16], [2.87, 0.14, 30.95], [6.65, 5.26, 46.98], [4.13, 4.01, 47.18], [4.14, 4.0, 44.48], [6.65, 5.27, 44.39], [6.65, 5.27, 41.75], [4.13, 4.0, 41.75], [4.13, 4.0, 39.07], [6.65, 5.27, 39.07], [6.65, 5.27, 36.38], [4.13, 4.0, 36.38], [4.13, 4.05, 33.72], [6.68, 5.29, 33.71], [5.34, 1.37, 31.09], [4.03, 4.14, 31.1], [7.91, 9.05, 46.98], [5.39, 7.79, 47.18], [5.4, 7.79, 44.48], [7.9, 9.05, 44.39], [7.9, 9.05, 41.75], [5.39, 7.79, 41.75], [5.39, 7.79, 39.07], [7.9, 9.05, 39.07], [7.9, 9.05, 36.38], [5.39, 7.79, 36.38], [5.42, 7.82, 33.69], [7.92, 9.07, 33.73], [6.58, 5.41, 31.13], [5.44, 7.9, 30.93], [4.14, 10.31, 46.98], [1.62, 9.05, 47.18], [1.63, 9.05, 44.48], [4.13, 10.32, 44.39], [4.13, 10.31, 41.75], [1.62, 9.05, 41.75], [1.62, 9.05, 39.07], [4.13, 10.31, 39.07], [4.13, 10.31, 36.38], [1.62, 9.05, 36.38], [1.6, 9.03, 33.68], [4.12, 10.29, 33.73], [3.11, 6.71, 31.09], [1.57, 9.02, 30.91]], "relaxed_positions_A": [[5.5, 4.49, 6.62], [1.2, 2.34, 6.58], [2.34, 8.56, 8.71], [0.42, 0.64, 8.41], [3.28, 3.42, 8.26], [0.52, 6.52, 8.33], [1.5, 11.02, 9.5], [4.62, 7.72, 9.75], [4.75, 1.57, 9.83], [1.66, 4.73, 10.17], [12.54, 3.11, 11.37], [3.2, 6.33, 11.45], [12.51, 9.46, 11.32], [3.09, 12.53, 11.37], [4.72, 4.73, 12.78], [1.4, 1.58, 12.95], [1.74, 7.88, 12.95], [4.72, 11.04, 13.12], [3.14, 9.46, 14.52], [0.0, 0.0, 14.52], [3.14, 3.15, 14.52], [0.0, 6.31, 14.52], [1.57, 11.04, 15.93], [4.55, 7.88, 16.1], [4.88, 1.58, 16.1], [1.57, 4.73, 16.26], [0.0, 3.15, 17.67], [3.14, 6.31, 17.67], [0.0, 9.46, 17.67], [3.14, 0.0, 17.67], [4.72, 4.73, 19.07], [1.4, 1.58, 19.24], [1.74, 7.88, 19.24], [4.72, 11.04, 19.41], [3.14, 9.46, 20.81], [0.0, 0.0, 20.81], [3.14, 3.15, 20.81], [0.0, 6.31, 20.81], [1.57, 11.04, 22.22], [4.55, 7.88, 22.38], [4.88, 1.58, 22.38], [1.57, 4.73, 22.55], [12.57, 3.12, 24.01], [3.08, 6.33, 23.86], [0.11, 9.4, 23.95], [3.14, 12.58, 24.02], [4.75, 4.73, 24.97], [1.49, 1.65, 25.63], [1.64, 7.68, 25.59], [4.73, 10.94, 25.8], [3.87, 8.53, 26.63], [12.17, 0.44, 26.93], [3.09, 3.63, 26.93], [12.15, 6.6, 27.26], [5.11, 2.21, 28.34], [1.49, 5.1, 28.88], [11.79, 4.49, 6.62], [7.48, 2.34, 6.58], [8.62, 8.56, 8.71], [6.7, 0.64, 8.41], [9.57, 3.42, 8.26], [6.81, 6.52, 8.33], [7.79, 11.02, 9.5], [10.91, 7.72, 9.75], [11.04, 1.57, 9.83], [7.94, 4.73, 10.17], [6.25, 3.11, 11.37], [9.48, 6.33, 11.45], [6.22, 9.46, 11.32], [9.37, 12.53, 11.37], [11.0, 4.73, 12.78], [7.69, 1.58, 12.95], [8.03, 7.88, 12.95], [11.0, 11.04, 13.12], [9.43, 9.46, 14.52], [6.29, 0.0, 14.52], [9.43, 3.15, 14.52], [6.29, 6.31, 14.52], [7.86, 11.04, 15.93], [10.83, 7.88, 16.1], [11.17, 1.58, 16.1], [7.86, 4.73, 16.26], [6.29, 3.15, 17.67], [9.43, 6.31, 17.67], [6.29, 9.46, 17.67], [9.43, 0.0, 17.67], [11.0, 4.73, 19.07], [7.69, 1.58, 19.24], [8.03, 7.88, 19.24], [11.0, 11.04, 19.41], [9.43, 9.46, 20.81], [6.29, 0.0, 20.81], [9.43, 3.15, 20.81], [6.29, 6.31, 20.81], [7.86, 11.04, 22.22], [10.83, 7.88, 22.38], [11.17, 1.58, 22.38], [7.86, 4.73, 22.55], [6.41, 3.05, 23.91], [9.44, 6.27, 23.95], [6.38, 9.44, 23.99], [9.56, 12.47, 23.95], [11.0, 4.75, 25.42], [7.91, 1.54, 25.46], [8.01, 7.75, 25.6], [11.12, 10.89, 25.79], [10.25, 8.54, 26.76], [5.98, 0.43, 26.7], [9.23, 3.38, 27.19], [5.73, 6.59, 26.84], [10.29, 1.14, 28.68], [6.84, 4.51, 28.51], [0.06, 11.76, 47.05], [10.12, 10.51, 47.25], [10.13, 10.5, 44.55], [0.06, 11.77, 44.46], [0.06, 11.76, 41.82], [10.12, 10.5, 41.82], [10.12, 10.5, 39.14], [0.06, 11.76, 39.14], [0.06, 11.76, 36.45], [10.12, 10.5, 36.45], [10.14, 10.51, 33.73], [0.06, 11.8, 33.79], [11.31, 8.09, 31.24], [10.18, 10.52, 30.97], [1.32, 2.93, 47.05], [11.38, 1.67, 47.25], [11.38, 1.67, 44.55], [1.31, 2.94, 44.46], [1.31, 2.93, 41.82], [11.37, 1.67, 41.82], [11.37, 1.67, 39.14], [1.31, 2.93, 39.14], [1.31, 2.93, 36.45], [11.37, 1.67, 36.45], [11.36, 1.66, 33.79], [1.27, 2.91, 33.67], [0.17, 11.68, 31.22], [11.65, 1.8, 30.86], [2.58, 6.71, 47.05], [0.06, 5.46, 47.25], [0.07, 5.45, 44.55], [2.57, 6.72, 44.46], [2.57, 6.72, 41.82], [0.06, 5.45, 41.82], [0.06, 5.45, 39.14], [2.57, 6.72, 39.14], [2.57, 6.72, 36.45], [0.06, 5.45, 36.45], [0.06, 5.46, 33.76], [2.55, 6.73, 33.74], [1.58, 2.86, 30.98], [-0.31, 5.66, 31.17], [8.87, 0.41, 47.05], [6.35, 11.77, 47.25], [6.35, 11.76, 44.55], [8.86, 0.41, 44.46], [8.86, 0.41, 41.82], [6.34, 11.76, 41.82], [6.34, 11.76, 39.14], [8.86, 0.41, 39.14], [8.86, 0.41, 36.45], [6.34, 11.76, 36.45], [6.33, 11.74, 33.72], [8.93, 0.35, 33.77], [7.56, 9.23, 31.22], [6.32, 11.65, 30.98], [10.12, 4.19, 47.05], [7.6, 2.94, 47.25], [7.61, 2.93, 44.55], [10.12, 4.2, 44.46], [10.12, 4.19, 41.82], [7.6, 2.93, 41.82], [7.6, 2.93, 39.14], [10.12, 4.19, 39.14], [10.12, 4.19, 36.45], [7.6, 2.93, 36.45], [7.63, 2.9, 33.77], [10.12, 4.17, 33.85], [8.67, 0.22, 31.14], [7.82, 2.76, 31.17], [11.38, 7.98, 47.05], [8.86, 6.72, 47.25], [8.87, 6.71, 44.55], [11.37, 7.98, 44.46], [11.37, 7.98, 41.82], [8.86, 6.72, 41.82], [8.86, 6.72, 39.14], [11.37, 7.98, 39.14], [11.37, 7.98, 36.45], [8.86, 6.72, 36.45], [8.85, 6.75, 33.74], [11.35, 8.04, 33.84], [10.0, 4.32, 31.28], [8.78, 6.81, 31.03], [5.09, 1.67, 47.05], [2.57, 0.41, 47.25], [2.58, 0.41, 44.55], [5.09, 1.67, 44.46], [5.09, 1.67, 41.82], [2.57, 0.41, 41.82], [2.57, 0.41, 39.14], [5.09, 1.67, 39.14], [5.09, 1.67, 36.45], [2.57, 0.41, 36.45], [2.58, 0.41, 33.7], [5.11, 1.62, 33.77], [3.8, 10.48, 31.21], [2.6, 0.32, 30.96], [6.35, 5.45, 47.05], [3.83, 4.2, 47.25], [3.84, 4.19, 44.55], [6.34, 5.46, 44.46], [6.34, 5.45, 41.82], [3.83, 4.19, 41.82], [3.83, 4.19, 39.14], [6.34, 5.45, 39.14], [6.34, 5.45, 36.45], [3.83, 4.19, 36.45], [3.83, 4.21, 33.78], [6.37, 5.46, 33.79], [5.14, 1.67, 31.14], [3.92, 4.22, 31.18], [7.61, 9.24, 47.05], [5.09, 7.98, 47.25], [5.1, 7.97, 44.55], [7.6, 9.24, 44.46], [7.6, 9.24, 41.82], [5.09, 7.98, 41.82], [5.09, 7.98, 39.14], [7.6, 9.24, 39.14], [7.6, 9.24, 36.45], [5.09, 7.98, 36.45], [5.07, 7.97, 33.71], [7.59, 9.25, 33.81], [6.33, 5.6, 31.18], [5.06, 8.03, 30.96], [3.84, 10.5, 47.05], [1.32, 9.24, 47.25], [1.32, 9.24, 44.55], [3.83, 10.51, 44.46], [3.83, 10.5, 41.82], [1.31, 9.24, 41.82], [1.31, 9.24, 39.14], [3.83, 10.5, 39.14], [3.83, 10.5, 36.45], [1.31, 9.24, 36.45], [1.32, 9.21, 33.71], [3.82, 10.49, 33.8], [2.66, 6.79, 31.05], [1.33, 9.25, 30.98]], "largest_force_eV_per_A": 0.078}, "notes_on_the_results": {"known_limit": "Our DFT code often warns that a k-mesh, which is shifted off Γ, lacks the crystal's symmetry. For 107 bulk crystals with that warning, the HSE06 gaps were within 0.1 eV of VASP's. Its effect on the slabs is untested. ", "warnings": ["ZnSnSb₂'s bare levels, and so the dipole, are those of its partly filled plane, and may be far from a real surface's. So may the line-up, where the crystals hardly bond.", "r²SCAN all but closes ZnSnSb₂'s gap, so its edges are less sure.", "The joined cell has rearranged, moving an atom of Zn in ZnSnSb₂ by 1.3 Å, and another search could end elsewhere.", "Alone, the slab of ZnSnSb₂ has rearranged, moving an atom of Zn by 1.3 Å, much as in the joined cell. Its bare levels are that slab's, and the work is measured against it."]}, "run_times": ["structure search with the learned potential PET-MAD and D3 (252 atoms): 485 s on 16 vCPUs (AMD EPYC).", "r²SCAN+rVV10 potentials and edges of a bulk crystal in our DFT code, 2 runs (2 to 8 atoms): 5 to 10 s each on 16 vCPUs (AMD EPYC).", "HSE06 band edges of a bulk crystal in our DFT code, 2 runs (2 to 8 atoms): 6 to 34 s each on 16 vCPUs (AMD EPYC, Intel Xeon).", "r²SCAN+rVV10 relaxation of a slab in our DFT code, 4 runs (112 to 252 atoms): 135 to 3,690 s each on 16 vCPUs (Intel Xeon).", "r²SCAN+rVV10 single point of a slab in our DFT code, 3 runs (112 to 252 atoms): 67 to 607 s each on 16 vCPUs (Intel Xeon)."]}